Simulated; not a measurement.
{"material": "P4/nmm BiOF(001) on Fm-3m NaI(110)", "family": "junctions of semiconductors and insulators", "design": {"substrate": "NaI", "film": "BiOF", "fit": 1}, "method": "One abrupt interface between two stoichiometric slabs in vacuum, at 0 K, with the film strained to the substrate. Indices are on the axes of each space group's standard setting. Each crystal was relaxed beforehand in r²SCAN+rVV10 in VASP. The learned potential PET-MAD ranked its faces and endings, and with D3 chose the arrangement, and but for magnetic metals and some other magnets set the film's thinning and inner displacements and each slab's far face, which DFT holds as they are. r²SCAN+rVV10 in our DFT code (PAW, 480 eV, dipole correction) relaxed up to 6 Å on each side of the interface, and the same atoms of each slab alone, for up to three pairs of endings. The values are those of the pair with the highest work of separation less the cost of its two cuts, which is the potential's less what the bare slabs gain in DFT. Band edges are those of the unstrained bulk crystals in HSE06, plus any spin–orbit shift, lined up by the atoms' potentials in each slab's middle, and followed to the interface along any field there. The spin–orbit shifts of BiOF are HSE06's own, on that build. They're how far the whole zone's edges move, against the mean potential, when the coupling is turned on. The spin–orbit shifts of NaI are from r²SCAN in VASP.", "check_against_measurements": {"summary": "The valence offsets were compared with published measurements on 103 pairs, whatever face was measured, and the conduction offsets on 40, many of them derived from measured gaps. They were 0.91 and 0.93 eV off (root mean square). Half of the valence offsets were within 0.38 eV, but 19 missed by over 1 eV, and the worst by 3.9 eV. Sorted afterwards, those with a face that is said to be made neutral by a partly filled plane, or with a warning of a field, did no better than predicting no change, and those with a gap of over 6 eV were about 1.2 eV off. The work and the dipole are unchecked. About a fifth of the library was added after this comparison: most of its magnets, ordered alloys and semimetals, every crystal of over 24 atoms, and those with Pr, Nd or a noble gas.", "properties": {"valence offset": {"bar": "missed, with a mean error in a change of 0.92 eV, against a bar of 0.35 and 1.76 for predicting no change", "least_change_taken_as_resolved": "0.95 eV"}, "conduction offset": {"bar": "missed, with a mean error in a change of 0.70 eV, against a bar of 0.35 and 1.42 for predicting no change", "least_change_taken_as_resolved": "0.95 eV"}}}, "known_limit": "Our DFT code often warns that a k-mesh, which is shifted off Γ, lacks the crystal's symmetry. For 107 bulk crystals with that warning, the HSE06 gaps were within 0.1 eV of VASP's. Its effect on the slabs is untested.", "warnings": ["Nothing tests how far the two crystals would react in time, or whether this interface could be grown. Other faces, endings or oxygen contents can give very different values."], "caution": "Some of these results are doubtful; see the notes after them.", "substrate": {"formula": "NaI", "space_group": "Fm-3m", "lattice_lengths_A": [6.381, 6.381, 6.381], "face": "(110)", "cells_in_the_ending": 1, "outer_planes_before_relaxing": "NaI, NaI at 2.3 Å", "on_the_relaxed_bare_face": "each element's outermost atom lies at a depth of 0.0 Å for I and 0.3 Å for Na", "hse06_gap_eV": 4.47, "r2scan_rvv10_gap_without_spin_orbit_coupling_eV": 4.49, "spin_orbit_coupling_included": true, "bare_ionisation_energy_eV": 6.17, "bare_electron_affinity_eV": 1.71}, "film": {"formula": "BiOF", "space_group": "P4/nmm", "lattice_lengths_A": [3.729, 3.729, 6.179], "face": "(001)", "cells_in_the_ending": 1, "outer_planes_before_relaxing": "F, Bi at 0.8 Å, O₂ at 2.1 Å", "on_the_relaxed_bare_face": "each element's outermost atom lies at a depth of 0.0 Å for F, 0.8 Å for Bi and 2.1 Å for O", "note": "The lattice lengths are the unstrained crystal's, and the bare levels the strained film's.", "hse06_gap_eV": 4.09, "r2scan_rvv10_gap_without_spin_orbit_coupling_eV": 3.78, "spin_orbit_coupling_included": true, "bare_ionisation_energy_eV": 7.53, "bare_electron_affinity_eV": 3.44}, "fit": "6 cells of BiOF(001) on 3 of NaI(110), with [100] along [1-1-2], in 86.4 Å² and 156 atoms; the film is strained by +4.8% and −1.2% in the plane and −1.1% along its normal", "values": {"valence_offset_eV": -1.56, "conduction_offset_eV": -1.95, "work_of_separation_J_per_m2": 0.4, "shortest_distance_across_A": 2.23, "interface_dipole_eV": -0.21, "alignment": "staggered (type II), with the lower conduction edge in BiOF and the higher valence edge in NaI"}, "standard_errors": {}, "definitions": {"valence_offset_eV": "The film's valence edge less the substrate's.", "conduction_offset_eV": "The film's conduction edge less the substrate's.", "work_of_separation_J_per_m2": "The energy to part the interface into two relaxed slabs, with the film still strained.", "shortest_distance_across_A": "The shortest distance between an atom of the substrate and one of the film.", "interface_dipole_eV": "How far joining raises the film's levels against the substrate's, from where a common vacuum level puts them."}, "search": ["the learned potential PET-MAD, with D3's dispersion, relaxed 32 placings, and has a work of separation of 0.44 J/m² for this one", "NaI ends, before relaxing and in one cell of its face, in NaI, NaI at 2.3 Å", "BiOF ends, before relaxing and in one cell of its face, in F, Bi at 0.8 Å, O₂ at 2.1 Å"], "other_endings": [], "bonding": "shortest distance across 2.23 Å (F–Na, the film's atom first); contacts within 1.17 times their covalent radii and 0.7 Å of both atoms' shortest: F–Na 3.5 per nm² at 2.23–2.26 Å", "structure": {"cell_A": [[4.512, 6.381, 0.0], [-9.024, 6.381, 0.0], [0.0, 0.0, 48.0]], "symbols": "Na I Na I Na I Na I Na I Na I Na I Na I Na I Na I Na I Na I Na I Na I Na I Na I Na I Na I Na I Na I Na I Na I Na I Na I F Bi O O Bi F F Bi O O Bi F F Bi O O Bi F F Bi O O Bi F F Bi O O Bi F F Bi O O Bi F F Bi O O Bi F F Bi O O Bi F F Bi O O Bi F F Bi O O Bi F F Bi O O Bi F F Bi O O Bi F F Bi O O Bi F F Bi O O Bi F F Bi O O Bi F F Bi O O Bi F F Bi O O Bi F F Bi O O Bi F", "substrate_atoms": 48, "positions_from_the_learned_potential_A": [[-2.26, 9.58, 6.9], [-2.25, 6.38, 6.65], [-4.51, 6.38, 8.84], [-4.51, 9.57, 8.97], [-2.26, 9.57, 11.19], [-2.26, 6.38, 11.19], [-4.51, 6.38, 13.44], [-4.51, 9.57, 13.44], [-2.26, 9.57, 15.7], [-2.26, 6.38, 15.7], [-4.51, 6.39, 17.94], [-4.51, 9.58, 17.93], [-2.26, 9.58, 20.19], [-2.24, 6.37, 20.17], [-4.42, 6.41, 22.33], [-4.51, 9.61, 22.33], [2.25, 3.2, 6.9], [-6.77, 6.38, 6.65], [-9.02, 6.38, 8.84], [-0.0, 3.19, 8.97], [2.26, 3.19, 11.19], [-6.77, 6.38, 11.19], [0.0, 0.0, 13.44], [-0.0, 3.19, 13.44], [2.26, 3.19, 15.7], [-6.77, 6.38, 15.7], [-4.51, 12.76, 17.96], [-0.0, 3.18, 17.93], [2.23, 3.2, 20.22], [-6.74, 6.4, 20.22], [-8.94, 6.4, 22.42], [-0.12, 3.17, 22.31], [-2.26, 3.2, 6.9], [2.26, 6.38, 6.65], [0.0, 6.38, 8.84], [-4.51, 3.19, 8.97], [-2.26, 3.19, 11.19], [2.26, 6.38, 11.19], [-0.0, 6.38, 13.44], [0.0, 9.57, 13.44], [-2.26, 3.19, 15.7], [2.26, 6.38, 15.7], [0.03, 6.37, 17.95], [-0.01, 9.57, 17.92], [-2.3, 3.16, 20.15], [2.28, 6.36, 20.23], [-0.0, 6.3, 22.34], [-0.0, 9.56, 22.33], [-6.28, 6.75, 41.35], [-5.56, 4.59, 40.49], [-7.18, 5.5, 39.15], [-4.54, 6.03, 39.25], [-5.98, 7.2, 37.93], [-5.85, 4.17, 37.01], [-6.16, 6.91, 35.21], [-5.64, 4.47, 34.34], [-7.19, 5.46, 33.03], [-4.56, 5.99, 33.1], [-6.02, 7.13, 31.79], [-5.79, 4.25, 30.92], [-6.19, 6.8, 29.12], [-5.62, 4.48, 28.2], [-7.21, 5.54, 26.98], [-4.55, 5.97, 26.92], [-6.01, 7.14, 25.66], [-6.09, 4.7, 24.8], [-3.27, 4.62, 41.35], [-2.56, 2.46, 40.49], [-4.17, 3.37, 39.15], [-1.53, 3.9, 39.25], [-2.97, 5.07, 37.93], [-2.84, 2.04, 37.01], [-3.16, 4.79, 35.21], [-2.63, 2.35, 34.34], [-4.18, 3.33, 33.03], [-1.55, 3.87, 33.1], [-3.01, 5.0, 31.79], [-2.78, 2.12, 30.92], [-3.17, 4.68, 29.09], [-2.59, 2.43, 28.23], [-4.15, 3.36, 26.84], [-1.53, 3.92, 26.96], [-3.05, 4.98, 25.64], [1.69, 8.26, 24.87], [-0.26, 2.5, 41.35], [-8.57, 6.71, 40.49], [-1.16, 1.24, 39.15], [-7.55, 8.16, 39.25], [0.04, 2.94, 37.93], [-8.86, 6.3, 37.01], [-0.15, 2.66, 35.21], [-8.65, 6.6, 34.34], [-1.18, 1.21, 33.03], [-7.57, 8.12, 33.1], [0.0, 2.88, 31.79], [-8.8, 6.38, 30.92], [-0.32, 2.7, 29.12], [-8.65, 6.62, 28.27], [-1.17, 1.2, 26.94], [-7.59, 8.15, 27.06], [0.09, 2.85, 25.69], [-8.77, 6.34, 24.67], [-4.02, 9.94, 41.35], [-3.31, 7.78, 40.49], [-4.92, 8.69, 39.15], [-2.29, 9.22, 39.25], [-3.72, 10.39, 37.93], [-3.59, 7.36, 37.01], [-3.91, 10.1, 35.21], [-3.38, 7.66, 34.34], [-4.94, 8.65, 33.03], [-2.31, 9.18, 33.1], [-3.76, 10.32, 31.79], [-3.54, 7.44, 30.92], [-3.93, 9.98, 29.1], [-3.31, 7.75, 28.15], [-4.91, 8.62, 26.87], [-2.29, 9.25, 26.92], [-3.67, 10.48, 25.61], [-3.89, 6.89, 24.44], [-1.02, 7.81, 41.35], [-0.3, 5.65, 40.49], [-1.91, 6.56, 39.15], [0.72, 7.1, 39.25], [-0.71, 8.26, 37.93], [-0.59, 5.23, 37.01], [-0.9, 7.98, 35.21], [-0.37, 5.54, 34.34], [-1.93, 6.53, 33.03], [0.7, 7.06, 33.1], [-0.75, 8.19, 31.79], [-0.53, 5.31, 30.92], [-0.98, 8.0, 29.05], [-0.39, 5.56, 28.2], [-1.93, 6.56, 26.76], [0.7, 7.07, 26.99], [-0.62, 8.15, 25.57], [-0.15, 6.03, 24.55], [1.99, 5.69, 41.35], [-6.32, 9.91, 40.49], [1.1, 4.43, 39.15], [-5.29, 11.35, 39.25], [2.3, 6.14, 37.93], [-6.6, 9.49, 37.01], [2.11, 5.85, 35.21], [-6.39, 9.79, 34.34], [1.08, 4.4, 33.03], [-5.31, 11.31, 33.1], [2.26, 6.07, 31.79], [-6.54, 9.57, 30.92], [1.98, 5.74, 29.12], [-6.33, 9.82, 28.2], [1.06, 4.44, 26.92], [-5.28, 11.34, 27.02], [2.25, 6.11, 25.7], [-6.75, 9.49, 24.94]], "relaxed_positions_A": [[-2.26, 9.58, 6.9], [-2.25, 6.38, 6.65], [-4.51, 6.38, 8.84], [-4.51, 9.57, 8.97], [-2.26, 9.57, 11.19], [-2.26, 6.38, 11.19], [-4.51, 6.38, 13.44], [-4.51, 9.57, 13.44], [-2.26, 9.57, 15.7], [-2.26, 6.38, 15.7], [-4.51, 6.39, 17.93], [-4.51, 9.58, 17.93], [-2.25, 9.59, 20.2], [-2.23, 6.38, 20.18], [-4.42, 6.42, 22.35], [-4.5, 9.63, 22.34], [2.25, 3.2, 6.9], [-6.77, 6.38, 6.65], [-9.02, 6.38, 8.84], [-0.0, 3.19, 8.97], [2.26, 3.19, 11.19], [-6.77, 6.38, 11.19], [0.0, 0.0, 13.44], [0.0, 3.19, 13.44], [2.26, 3.19, 15.7], [-6.77, 6.38, 15.7], [-4.5, 12.76, 17.96], [-0.0, 3.18, 17.93], [2.25, 3.2, 20.2], [-6.73, 6.4, 20.23], [-8.93, 6.4, 22.45], [-0.07, 3.16, 22.3], [-2.26, 3.2, 6.9], [2.26, 6.38, 6.65], [0.0, 6.38, 8.84], [-4.51, 3.19, 8.97], [-2.26, 3.19, 11.19], [2.26, 6.38, 11.19], [0.0, 6.38, 13.44], [0.0, 9.57, 13.44], [-2.26, 3.19, 15.7], [2.26, 6.38, 15.7], [0.02, 6.37, 17.94], [-0.01, 9.57, 17.92], [-2.3, 3.16, 20.15], [2.28, 6.36, 20.23], [0.01, 6.31, 22.36], [0.0, 9.56, 22.34], [-6.29, 6.74, 41.36], [-5.57, 4.58, 40.5], [-7.18, 5.49, 39.16], [-4.55, 6.02, 39.25], [-5.99, 7.19, 37.93], [-5.86, 4.16, 37.02], [-6.17, 6.9, 35.21], [-5.65, 4.46, 34.35], [-7.2, 5.45, 33.04], [-4.57, 5.98, 33.1], [-6.03, 7.12, 31.79], [-5.8, 4.24, 30.92], [-6.17, 6.8, 29.13], [-5.62, 4.48, 28.22], [-7.21, 5.53, 26.99], [-4.55, 5.97, 26.94], [-6.02, 7.13, 25.68], [-6.06, 4.67, 24.84], [-3.28, 4.61, 41.36], [-2.57, 2.45, 40.5], [-4.18, 3.36, 39.16], [-1.54, 3.9, 39.25], [-2.98, 5.06, 37.93], [-2.85, 2.03, 37.02], [-3.17, 4.78, 35.21], [-2.64, 2.34, 34.35], [-4.19, 3.33, 33.04], [-1.56, 3.86, 33.1], [-3.02, 4.99, 31.79], [-2.79, 2.11, 30.92], [-3.18, 4.7, 29.1], [-2.59, 2.42, 28.23], [-4.16, 3.36, 26.86], [-1.54, 3.92, 26.97], [-3.07, 4.98, 25.67], [1.68, 8.27, 24.89], [-0.27, 2.49, 41.36], [-8.58, 6.71, 40.5], [-1.17, 1.24, 39.16], [-7.56, 8.15, 39.25], [0.03, 2.94, 37.93], [-8.87, 6.29, 37.02], [-0.16, 2.65, 35.21], [-8.66, 6.59, 34.35], [-1.19, 1.2, 33.04], [-7.58, 8.11, 33.1], [-0.01, 2.87, 31.79], [-8.81, 6.37, 30.92], [-0.32, 2.71, 29.13], [-8.67, 6.61, 28.27], [-1.18, 1.2, 26.94], [-7.6, 8.14, 27.07], [0.09, 2.84, 25.7], [-8.75, 6.38, 24.7], [-4.03, 9.93, 41.36], [-3.32, 7.77, 40.5], [-4.93, 8.68, 39.16], [-2.29, 9.21, 39.25], [-3.73, 10.38, 37.93], [-3.6, 7.35, 37.02], [-3.92, 10.09, 35.21], [-3.39, 7.65, 34.35], [-4.95, 8.64, 33.04], [-2.31, 9.17, 33.1], [-3.77, 10.31, 31.79], [-3.55, 7.43, 30.92], [-3.94, 10.01, 29.1], [-3.33, 7.74, 28.17], [-4.92, 8.62, 26.88], [-2.29, 9.24, 26.94], [-3.66, 10.46, 25.64], [-3.88, 6.92, 24.47], [-1.03, 7.81, 41.36], [-0.31, 5.64, 40.5], [-1.92, 6.55, 39.16], [0.71, 7.09, 39.25], [-0.72, 8.25, 37.93], [-0.6, 5.23, 37.02], [-0.91, 7.97, 35.21], [-0.38, 5.53, 34.35], [-1.94, 6.52, 33.04], [0.69, 7.05, 33.1], [-0.76, 8.18, 31.79], [-0.54, 5.3, 30.92], [-0.97, 8.01, 29.06], [-0.39, 5.55, 28.21], [-1.94, 6.55, 26.79], [0.69, 7.07, 26.99], [-0.63, 8.15, 25.59], [-0.16, 6.01, 24.56], [1.98, 5.68, 41.36], [-6.33, 9.9, 40.5], [1.09, 4.43, 39.16], [-5.3, 11.34, 39.25], [2.29, 6.13, 37.93], [-6.61, 9.48, 37.02], [2.1, 5.84, 35.21], [-6.4, 9.78, 34.35], [1.07, 4.39, 33.04], [-5.32, 11.3, 33.1], [2.25, 6.06, 31.79], [-6.55, 9.56, 30.92], [2.01, 5.76, 29.12], [-6.34, 9.82, 28.2], [1.06, 4.45, 26.92], [-5.29, 11.34, 27.01], [2.23, 6.11, 25.7], [-6.75, 9.48, 24.96]], "largest_force_eV_per_A": 0.043}, "notes_on_the_results": {"warnings": ["The crystals have begun to react or mix, and the values include that. These atoms have lost at least half of their shortest bonds to their own crystal, and are bonded to the other: 1 F of BiOF (from Bi to Na).", "The comparison with measurements had no search of the whole zone, and took every spin–orbit shift from r²SCAN, so it doesn't test how the edges of BiOF are found here."]}, "run_times": ["structure search with the learned potential PET-MAD and D3 (156 atoms): 465 s on 16 vCPUs (AMD EPYC).", "r²SCAN+rVV10 potentials and edges of a bulk crystal in our DFT code, 2 runs (2 to 6 atoms): 4 to 7 s each on 16 vCPUs (AMD EPYC, Intel Xeon).", "HSE06 band edges of a bulk crystal in our DFT code, 2 runs (2 to 6 atoms): 5 to 6 s each on 16 vCPUs (AMD EPYC).", "r²SCAN+rVV10 relaxation of a slab in our DFT code, 3 runs (48 to 156 atoms): 29 to 225 s each on 16 vCPUs (Intel Xeon).", "r²SCAN+rVV10 single point of a slab in our DFT code, 3 runs (48 to 156 atoms): 42 to 361 s each on 16 vCPUs (Intel Xeon).", "HSE06 band edges of NaI, at listed points and over the zone, in our DFT code (2 atoms): 7 s on 16 vCPUs (AMD EPYC).", "HSE06 band edges of BiOF, at listed points and over the zone, in our DFT code (6 atoms): 12 s on 16 vCPUs (AMD EPYC).", "HSE06 band edges of BiOF over the zone, without and with spin–orbit coupling, each started from r²SCAN, in our DFT code (6 atoms): 38 s on 16 vCPUs (Intel Xeon)."]}